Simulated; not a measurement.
{"material": "amorphous Si₁₈Ge₁₄Se₆₈", "family": "chalcogenide glasses", "design": {"Ge": 14, "As": 0, "Sb": 0, "Si": 18, "Ga": 0, "chalcogens": {"Se": 100}}, "nominal_atomic_percent": {"Si": 18, "Ge": 14, "Se": 68.0}, "method": "One small cell of this glass, which a learned potential quenched from the melt. r²SCAN-D3 in the DFT code relaxed the atoms without spin, in a cell whose volume the potential had set, and HSE06 was run on the result. A gap lies between a cell's highest filled and lowest empty levels at Γ. The gap without tail states leaves about four orbitals per hundred atoms out of each band. The formation energy is from the elements' crystals, with no correction. The quench is many orders of magnitude faster than any real melt's, and the glass has no hydrogen or pores, so a deposited film may be denser or lighter. This composition may crystallise or unmix when it is really melted. In tests r²SCAN-D3 lowered the potential's resting cells by 20 to 75 meV/atom, so the potential's structures are approximate.", "check_against_measurements": "None of these values has been checked against measurements.", "atoms_in_the_cell": {"Ge": 11, "Se": 53, "Si": 14}, "shows_crystalline_order": false, "formation_energy_ev_per_atom": -0.285, "r2scan_gap_ev": 1.075, "r2scan_gap_without_tail_states_ev": 1.834, "hse06_gap_ev": 1.569, "hse06_gap_without_tail_states_ev": 2.448, "relaxation": {"converged": true, "steps": 19, "energy_change_ev": -2.41, "largest_force_left_ev_per_angstrom": 0.05}, "structure_from_the_learned_potential": {"cubic_cell_side_angstrom": 13.813, "positions_angstrom": {"Ge": [[13.798, 8.748, 3.286], [5.396, 5.979, 12.655], [8.053, 11.717, 1.259], [5.021, 4.897, 9.369], [3.669, 4.442, 4.258], [11.553, 1.154, 8.799], [1.66, 0.193, 12.543], [12.667, 6.088, 0.53], [6.929, 9.477, 6.757], [13.553, 12.224, 9.857], [10.734, 10.101, 10.476]], "Se": [[11.897, 13.667, 10.758], [3.936, 2.806, 9.408], [12.605, 3.713, 0.351], [0.964, 2.178, 11.42], [4.515, 11.677, 4.433], [5.45, 3.946, 2.565], [0.709, 6.662, 2.066], [9.342, 0.812, 7.925], [8.997, 3.497, 1.471], [11.745, 4.616, 3.891], [7.337, 11.907, 6.492], [6.028, 5.287, 7.262], [7.501, 0.757, 3.682], [11.919, 8.132, 4.588], [11.72, 3.467, 9.507], [1.59, 3.324, 3.261], [3.646, 6.825, 9.355], [0.82, 9.259, 6.705], [13.095, 0.824, 7.016], [7.061, 8.544, 8.901], [0.842, 13.168, 7.959], [10.872, 11.452, 6.427], [13.292, 7.071, 12.291], [8.951, 13.685, 0.162], [7.002, 6.258, 0.584], [0.464, 0.118, 0.805], [0.851, 5.668, 5.833], [0.957, 12.712, 4.084], [8.892, 11.507, 9.883], [8.562, 8.681, 5.277], [2.756, 10.818, 0.959], [3.039, 0.851, 6.116], [5.612, 8.991, 2.539], [4.838, 8.312, 12.561], [5.838, 12.477, 1.0], [4.822, 2.387, 5.609], [12.705, 10.064, 9.162], [11.548, 10.47, 12.691], [12.071, 6.908, 8.14], [9.592, 11.608, 3.112], [3.378, 4.656, 12.922], [1.907, 9.103, 4.604], [3.751, 0.813, 2.383], [13.112, 10.462, 1.782], [1.481, 11.895, 11.459], [11.186, 1.114, 2.802], [10.66, 7.269, 0.883], [8.199, 9.765, 13.693], [9.904, 7.911, 10.938], [11.462, 4.663, 7.519], [4.768, 8.728, 6.185], [3.96, 0.855, 12.663], [6.74, 5.029, 10.964]], "Si": [[11.333, 8.174, 12.692], [13.288, 7.444, 6.278], [9.041, 10.889, 5.18], [1.021, 11.989, 1.906], [5.346, 7.367, 7.924], [11.204, 3.275, 2.104], [3.194, 2.734, 11.601], [5.51, 1.879, 3.419], [9.034, 1.267, 1.994], [0.198, 5.032, 3.734], [4.64, 11.034, 2.246], [3.101, 13.434, 4.2], [6.378, 8.455, 0.429], [9.297, 12.349, 7.801]]}}, "structure_relaxed_by_dft": {"cubic_cell_side_angstrom": 13.813, "positions_angstrom": {"Ge": [[13.586, 8.802, 3.363], [5.757, 5.813, 12.61], [7.955, 11.682, 1.319], [5.746, 4.333, 9.451], [3.31, 4.499, 4.296], [11.724, 1.495, 8.875], [1.919, 0.072, 12.596], [12.67, 6.275, 0.422], [6.011, 9.55, 6.739], [13.661, 12.515, 9.98], [10.699, 10.498, 10.487]], "Se": [[12.104, 0.247, 10.896], [5.003, 2.132, 9.843], [12.63, 3.917, 0.083], [1.449, 2.146, 11.528], [4.482, 11.511, 4.517], [5.247, 4.194, 2.682], [0.547, 6.722, 2.176], [9.585, 1.22, 7.904], [8.994, 3.37, 0.843], [11.393, 4.788, 3.46], [7.406, 12.643, 6.5], [6.854, 4.69, 7.415], [7.465, 1.071, 3.543], [11.748, 8.192, 4.688], [11.864, 3.71, 9.764], [1.295, 3.288, 3.13], [4.005, 5.878, 9.191], [0.856, 8.93, 6.78], [13.061, 0.654, 7.099], [6.885, 8.268, 8.701], [1.069, 13.634, 8.298], [10.725, 11.564, 6.331], [13.426, 7.469, 12.354], [8.647, 13.589, 0.019], [7.141, 6.269, 0.684], [0.524, 0.01, 0.733], [0.305, 5.354, 5.839], [0.976, 12.707, 4.122], [8.858, 11.765, 9.727], [7.925, 9.155, 5.092], [2.527, 10.474, 1.257], [3.408, 0.645, 6.24], [5.334, 8.659, 2.436], [5.006, 8.079, 12.375], [5.681, 12.208, 1.091], [4.698, 2.494, 5.542], [12.634, 10.565, 9.098], [11.497, 10.847, 12.719], [11.878, 7.12, 8.265], [9.434, 11.941, 3.17], [3.762, 4.453, 12.817], [1.788, 8.827, 4.628], [3.639, 0.884, 2.478], [12.874, 10.575, 1.94], [1.593, 11.846, 11.421], [11.105, 1.191, 2.51], [10.698, 7.511, 0.798], [8.208, 9.702, 0.007], [9.976, 8.262, 10.903], [10.698, 5.094, 8.217], [4.777, 7.467, 5.855], [4.252, 0.481, 12.785], [7.322, 4.978, 11.105]], "Si": [[11.4, 8.548, 12.663], [13.096, 7.322, 6.332], [8.713, 11.196, 5.233], [0.933, 11.93, 1.975], [5.643, 6.682, 7.741], [11.107, 3.333, 1.714], [3.734, 2.436, 11.711], [5.406, 2.083, 3.342], [8.924, 1.264, 1.738], [13.685, 4.923, 3.658], [4.526, 10.769, 2.366], [3.165, 13.361, 4.234], [6.349, 8.374, 0.399], [9.346, 12.753, 7.687]]}}, "run_times": ["a learned potential's quench at 0.5 K/ps in LAMMPS, 4 melts to a run, 4 runs (400 atoms): 4,492 to 4,730 s each on 4 vCPUs (AMD EPYC, Intel Xeon).", "a learned potential's quench of 6 small cells in LAMMPS (79 atoms): 195 s on 4 vCPUs (AMD EPYC).", "r²SCAN-D3 relaxation, 6 runs (78 to 81 atoms): 136 to 505 s each on 16 vCPUs (AMD EPYC, Intel Xeon).", "r²SCAN-D3 single point, 6 runs (78 to 81 atoms): 13 to 20 s each on 16 vCPUs (Intel Xeon).", "HSE06 single point, 6 runs (78 to 81 atoms): 40 to 108 s each on 16 vCPUs (Intel Xeon)."]}